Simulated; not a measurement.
{"formula": "NaBa2AlP3", "space_group": "C2/m", "property": "effective masses", "method": {"name": "r²SCAN+rVV10 without spin–orbit coupling or phonons, as the bare bands' conductivity masses, averaged over each edge's carriers at 300 K", "program": "The DFT code and BoltzTraP2 26.3.1"}, "notes": ["A carrier's mass is the harmonic mean over directions.", "The distance to the next band is the least at one k-point, among the states within 0.1 eV of the edge.", "Values are capped at 50 mₑ. A heavier mass is only rough, and the interpolation's noise can make it far too light.", "Coordinates of k are in the reciprocal axes of the conventional cell."], "caution": "Some of these results are doubtful; see the notes after them.", "values": {"electron_mass_mₑ": 0.55, "electron_masses_by_direction_mₑ": {"along a": 0.29, "along b": 0.53, "normal to the ab plane": 7.0}, "electron_density_of_states_mass_mₑ": 0.78, "effective_density_of_conduction_states_at_300_K_per_cm3": 1.7e+19, "conduction_bottom_at": "zone-boundary point k = (1, 0, 0)", "distance_to_the_next_conduction_band_eV": 0.61, "hole_mass_mₑ": 0.54, "hole_masses_by_direction_mₑ": {"along b": 0.33, "along a": 0.39, "normal to the ab plane": "over 50"}, "hole_density_of_states_mass_mₑ": 1.1, "effective_density_of_valence_states_at_300_K_per_cm3": 2.8e+19, "valence_top_at": "zone-boundary point k = (1, 0, 0)", "distance_to_the_next_valence_band_eV": 0.29}, "structure": {"cell": {"a": 13.816, "b": 9.311, "c": 12.074, "beta": 107.51}, "sites": [["Na", "4g", 0, 0.2007, 0], ["Na", "4i", 0.1461, 0, 0.2245], ["Ba", "4e", 0.25, 0.25, 0], ["Ba", "4f", 0.25, 0.25, 0.5], ["Ba", "8j", 0.0289, 0.2763, 0.6865], ["Al", "4i", 0.1962, 0, 0.7382], ["Al", "4i", 0.4075, 0, 0.8838], ["P", "4i", 0.085, 0, 0.5191], ["P", "4i", 0.0872, 0, 0.8621], ["P", "4i", 0.4162, 0, 0.0886], ["P", "4i", 0.416, 0, 0.4864], ["P", "8j", 0.1855, 0.302, 0.2267]], "relaxed_in": "r²SCAN+rVV10", "starting_structure": "a guess, made by putting other elements into another crystal's structure, and relaxing or resizing it with learned potentials"}, "ground_state": {"method": "r²SCAN+rVV10", "program": "dft", "energy_above_hull_meV_per_atom": 0, "magnetic_order": "none"}, "notes_on_the_results": {"notes": ["Holes, whose edge lies at the zone-boundary point k = (1, 0, 0): 0.33 mₑ along b, 0.39 along a and 340 normal to the ab plane, with a harmonic mean of 0.54. Their density-of-states mass, with all bands and valleys, is 1.08 mₑ. At the edge's own wavevector, the next band lies 0.39 eV lower. Among the states within 0.1 eV of the edge, that vertical distance falls to about 0.29 eV.", "The gap of these bands, 0.42 eV, is well under HSE06's with spin–orbit coupling, 0.85, so a light band's mass is probably too light.", "The remaining notes are on the crystal's structure and ground state.", "In r²SCAN+rVV10, a gap as narrow as this crystal's is often half the real one, or less."], "on_the_method": {"known_error": "These bands' gap is far from HSE06's, which our tests don't cover, and a light band's mass can then be off by a factor of two or more."}}, "run_times": {"this_property": ["r²SCAN+rVV10 single point with band energies, 6 runs (28 atoms, 30 k-points): from 18 s (bands at 24 k-points) to 1.8 min (bands at 320 k-points) on 16 vCPUs (Intel Xeon), summing to 6.7 min.", "BoltzTraP2, band interpolation and Boltzmann transport (28 atoms, 4 bands, 669 irreducible k-points): 8 s on 4 vCPUs (Intel Xeon).", "Together these used 1.8 vCPU-hours."]}}